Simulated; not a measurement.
{"formula": "Ba3Cu2F12", "space_group": "Pnnm", "property": "orbital make-up of the electronic states", "method": {"name": "r²SCAN, with Löwdin's projections of the states", "program": "our DFT code", "known_error": "In our tests on 61 crystals, our DFT code and VASP agreed within 0.05 eV on a centre and 1 point on a share nine times in ten, but another choice of orbitals often changes a share by 10 to 60% of itself, and typically moves a centre by 0.1 eV, or by 0.3 for an early metal's d and 0.7 for a metal's p."}, "notes": ["Our DFT code projects the states on free atoms' orbitals, made orthogonal by Löwdin's method, and our own script averages over energy, so counts and shares are approximate.", "A shell's centre is the mean energy of the middle 80% of its filled states, over all its element's atoms, and its marks are the means around their 10% and 90% points. Its count includes its share of the bonds, so a formally empty shell has one too.", "What a shell has below the lowest energy that is counted, as in the 2s bands of N, O and F, is left out, so its count can be short.", "Energies are from the valence-band top, and states are counted down to −12 eV, or −17 for Ba 5p. A shell may have gaps between its marks, so its centre is a mean and needn't be a level. Weight in a distant band can pull a mark far out, and the centre too.", "The shares of the highest filled and the lowest empty state are means over any states that are degenerate with them. Those within 0.3 eV can differ, since a flatter band nearby can outweigh that state.", "The rest of the states lies in shells that aren't named, such as most elements' outer s, or in no orbital, as between the atoms. Most metals' empty p shells aren't projected on, so their neighbours' counts and shares take in part of that weight.", "The empty d shell of Ba is projected on for the shares, and not for the counts.", "The d shell of Ba is wide enough to take in part of the neighbours' states, so its weight in the filled states can be too high.", "These states are calculated without spin–orbit coupling, which would split Ba 5p.", "The remaining notes are on the crystal's structure and ground state.", "r²SCAN can choose the wrong magnetic order, or give one to a crystal that really has none."], "caution": "The crystal's structure or ground state is in some doubt; see the notes after the results.", "values": {"filled_shells": {"Ba 5p": {"electrons_per_atom": 6.0, "centre_eV": -8.97, "lower_mark_eV": -9.3, "upper_mark_eV": -7.8}, "Cu 3d": {"electrons_per_atom": 8.7, "centre_eV": -3.66, "lower_mark_eV": -5.8, "upper_mark_eV": -1.2}, "F 2p": {"electrons_per_atom": 5.7, "centre_eV": -2.14, "lower_mark_eV": -4.7, "upper_mark_eV": -0.5}}, "shares_within_0.3_eV_of_the_valence_band_top_percent": {"F 2p": 95, "Ba 5d": 2, "Cu 3d": 1, "the rest": 3}, "shares_within_0.3_eV_of_the_conduction_band_bottom_percent": {"Cu 3d": 56, "F 2p": 40, "Ba 5d": 1, "the rest": 3}, "shares_of_the_highest_filled_state_percent": {"F 2p": 97, "Ba 5d": 1, "the rest": 2}, "shares_of_the_lowest_empty_state_percent": {"Cu 3d": 58, "F 2p": 38, "Ba 5d": 1, "the rest": 3}}, "structure": {"cell": {"a": 9.912, "b": 10.283, "c": 9.595}, "sites": [["Ba", "4e", 0, 0, 0.2458], ["Ba", "4g", 0.1573, 0.3562, 0], ["Ba", "4g", 0.2907, 0.7739, 0], ["Cu", "8h", 0.1478, 0.6015, 0.3129], ["F", "4f", 0, 0.5, 0.3695], ["F", "4g", 0.0385, 0.8594, 0], ["F", "4g", 0.283, 0.0894, 0], ["F", "4g", 0.3558, 0.5293, 0], ["F", "8h", 0.0595, 0.7563, 0.3556], ["F", "8h", 0.0904, 0.6073, 0.1297], ["F", "8h", 0.1925, 0.1903, 0.2284], ["F", "8h", 0.2355, 0.4424, 0.2751]], "relaxed_in": "r²SCAN", "starting_structure": "a guess, made by putting other elements into another crystal's structure, and relaxing or resizing it with learned potentials"}, "ground_state": {"method": "r²SCAN", "program": "our DFT code", "energy_above_hull_meV_per_atom": 0, "magnetic_order": "antiferromagnetic"}, "notes_on_the_results": {"notes": ["The highest energy at which Ba 5p holds most of the states is −8.53 eV, and the next band begins 2.05 eV above that.", "The remaining notes are on the crystal's structure and ground state.", "Without a U, the gap in r²SCAN of a compound with moments on an open d shell can be several times too narrow."]}, "run_times": {"this_property": ["Our DFT code, r²SCAN single point with density of states, 2 runs (68 atoms, 3×3×3 k-mesh, 6×6×6 k-mesh for the density of states, spin-polarised): 9.3 to 18 min each on 16 vCPUs.", "Of these, the runs added for the analysis of the shells (methods run: r²SCAN) used 4.7 vCPU-hours.", "Of these, the runs added for the analysis of the band edges (methods run: r²SCAN) used 2.5 vCPU-hours.", "A calculation may also rest on runs that weren't added for it."]}}